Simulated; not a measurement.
{"formula": "Mg2Ni2Al", "space_group": "Immm", "property": "orbital make-up of the electronic states", "method": {"name": "r²SCAN, with Löwdin's projections of the states", "program": "our DFT code", "known_error": "In our tests on 61 crystals, our DFT code and VASP agreed within 0.05 eV on a centre and 1 point on a share nine times in ten, but another choice of orbitals often changes a share by 10 to 60% of itself, and typically moves a centre by 0.1 eV, or by 0.3 for an early metal's d and 0.7 for a metal's p."}, "notes": ["Our DFT code projects the states on free atoms' orbitals, made orthogonal by Löwdin's method, and our own script averages over energy, so counts and shares are approximate.", "A shell's centre is the mean energy of the middle 80% of its filled states, over all its element's atoms, and its marks are the means around their 10% and 90% points. Its count includes its share of the bonds, so a formally empty shell has one too.", "Energies are from the Fermi level, and states are counted down to −12 eV, or −17 for Al 3p. A shell may have gaps between its marks, so its centre is a mean and needn't be a level. Weight in a distant band can pull a mark far out, and the centre too.", "Densities of states are of both spins, and are converged to about 5%, except beside narrow peaks and in dips. Those at the Fermi level are averaged over about 0.1 eV, so beside a steep edge they take in its tail.", "The rest of the states lies in shells that aren't named, such as most elements' outer s, or in no orbital, as between the atoms. Most metals' empty p shells aren't projected on, so their neighbours' counts and shares take in part of that weight."], "structure": {"cell": {"a": 3.836, "b": 5.108, "c": 7.711}, "sites": [["Mg", "4i", 0, 0, 0.3017], ["Ni", "4g", 0, 0.2662, 0], ["Al", "2b", 0, 0.5, 0.5]], "relaxed_in": "r²SCAN", "starting_structure": "a guess, made by putting other elements into a known structure and scaling its cell"}, "values": {"filled_shells": {"Ni 3d": {"electrons_per_atom": 9.0, "centre_eV": -1.89, "lower_mark_eV": -3.0, "upper_mark_eV": -1.0}, "Al 3p": {"electrons_per_atom": 2.9, "centre_eV": -3.37, "lower_mark_eV": -5.7, "upper_mark_eV": -0.8}}, "states_at_the_fermi_level_per_eV_per_atom": 0.44, "mean_states_per_eV_per_atom_in_ranges_from_the_fermi_level": {"−1.5 to 0 eV": 0.87, "−0.3 to 0 eV": 0.41, "0 to 0.3 eV": 0.4, "0 to 1.5 eV": 0.36}, "shares_at_the_fermi_level_percent": {"Ni 3d": 37, "Al 3p": 25, "the rest": 38}, "states_at_the_fermi_level_per_eV_per_atom_of_its_element": {"Ni 3d": 0.41, "Al 3p": 0.54}}, "ground_state": {"method": "r²SCAN", "program": "our DFT code", "energy_above_hull_meV_per_atom": 90, "magnetic_order": "none"}, "notes_on_the_results": {"notes": ["Within 1.5 eV of the Fermi level the density of states, per eV and atom and averaged over about 0.1 eV, is highest (2.52) at the lower end of that range. Within 1.5 eV of the Fermi level it is lowest (0.28) at +1.00 eV."]}, "run_times": {"this_property": ["Our DFT code, r²SCAN single point with density of states (5 atoms, 12×12×12 k-mesh, 21×21×21 k-mesh for the density of states): 22 s on 16 vCPUs (AMD EPYC)."]}}